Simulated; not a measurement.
{"material": "Pnma IrSi(101) on Fm-3m RbCl(100)", "family": "metals on semiconductors and insulators", "design": {"substrate": "RbCl", "film": "IrSi", "fit": 1}, "method": "One abrupt interface between two stoichiometric slabs in vacuum, at 0 K, with the film strained to the substrate. Indices are on the axes of each space group's standard setting. Each crystal was relaxed beforehand in r²SCAN+rVV10 in VASP. The learned potential PET-MAD ranked its faces and endings, and with D3 chose the arrangement, and but for magnetic metals and some other magnets set the film's thinning and inner displacements and each slab's far face, which DFT holds as they are. r²SCAN+rVV10 in our DFT code (PAW, 480 eV, dipole correction) relaxed up to 6 Å on each side of the interface, and the same atoms of each slab alone, for up to three pairs of endings. The values are those of the pair with the highest work of separation less the cost of its two cuts, which is the potential's less what the bare slabs gain in DFT. Band edges are those of the unstrained bulk crystals in HSE06, plus any spin–orbit shift from r²SCAN in VASP, lined up by the atoms' potentials in each slab's middle, and followed to the interface along any field there.", "check_against_measurements": {"summary": "The barriers were compared with published measurements on 249 pairs, whatever face was measured and with a pair's two barriers related by its measured gap, and were 0.45 eV off for electrons and 0.53 for holes (root mean square), with the largest misses on wide gaps. Their differences between two substrates under one metal beat predicting none, though for electrons only narrowly without the gaps of over 5 eV, but those between two metals on one substrate didn't: they were 0.44 eV off against 0.38, though 70% of those measured at 0.2 eV or more had the right sign. The works were compared with those of 62 pairs, mostly from liquid drops on ceramics or glass and then raised by 28% (the median by which the solid metals' calculated surface energies exceed their liquids' measured surface tensions), and were 0.76 J/m² too high on average, most of all on nitrides, SiC and diamond, and their differences were worse than predicting none (1.04 against 0.54 J/m²). The dipole is unchecked. Where two metals' barriers were calculated to differ by 0.65 eV or more, the measured difference was typically a third of that, so a ranking of metals is the calculation's, and may not hold in real contacts. The 25 electron barriers that were calculated at 0.6 eV or less, with 1.5 eV or more for holes, were 0.5 eV too low on average. About a fifth of the library was added after this comparison: most of its magnets, ordered alloys and semimetals, every crystal of over 24 atoms, and those with Pr, Nd or a noble gas. Eleven electron barriers with those metals, seven of them Cr's, were then 0.77 eV off, or 0.43 without Cr on BN, which was 2.2 eV too low. Three more were stopped unfinished.", "properties": {"electron barrier": {"bar": "missed, with an error in a change of substrate of 0.63 eV, against a bar of 0.40 and 1.31 for predicting no change", "least_change_taken_as_resolved": "0.65 eV"}, "hole barrier": {"bar": "missed, with an error in a change of substrate of 0.80 eV, against a bar of 0.40 and 1.71 for predicting no change", "least_change_taken_as_resolved": "0.8 eV"}}, "failed": {"a barrier's change between two metals on one substrate": "an error of 0.44 eV, against a bar of 0.40 and 0.38 for predicting no change", "work of separation": "an error in a change of 1.04 J/m², against a bar of 0.45 and 0.54 for predicting no change"}}, "known_limit": "Against measurements of liquid metals on crystals with a gap, this method's works of separation did worse than predicting no change. They are those of ideal, clean faces, and can be many times the measured ones, above all on diamond, SiC and nitrides. Our DFT code often warns that a k-mesh, which is shifted off Γ, lacks the crystal's symmetry. For 107 bulk crystals with that warning, the HSE06 gaps were within 0.1 eV of VASP's. Its effect on the slabs is untested.", "warnings": ["Nothing tests how far the two crystals would react in time, or whether this interface could be grown. Other faces, endings or oxygen contents can give very different values."], "substrate": {"formula": "RbCl", "space_group": "Fm-3m", "lattice_lengths_A": [6.553, 6.553, 6.553], "face": "(100)", "cells_in_the_ending": 1, "outer_planes_before_relaxing": "RbCl, RbCl at 3.3 Å", "on_the_relaxed_bare_face": "each element's outermost atom lies at a depth of 0.0 Å for Cl and 0.0 Å for Rb", "hse06_gap_eV": 6.29, "r2scan_rvv10_gap_without_spin_orbit_coupling_eV": 5.52, "spin_orbit_coupling_included": true, "bare_ionisation_energy_eV": 6.95, "bare_electron_affinity_eV": 0.66}, "film": {"formula": "IrSi", "space_group": "Pnma", "lattice_lengths_A": [5.529, 3.248, 6.244], "face": "(101)", "cells_in_the_ending": 1, "outer_planes_before_relaxing": "Si, Ir₂Si at 0.7 Å, Ir₂Si at 2.5 Å", "on_the_relaxed_bare_face": "each element's outermost atom lies at a depth of 0.0 Å for Si and 0.6 Å for Ir", "note": "The lattice lengths are the unstrained crystal's, and the bare levels the strained film's.", "bare_work_function_eV": 5.2}, "fit": "4 cells of IrSi(101) on 5 of RbCl(100), with [010] along [001], in 107.4 Å² and 156 atoms; the film is strained by +0.9% and −1.8% in the plane and +0.6% along its normal", "values": {"electron_barrier_eV": 3.69, "hole_barrier_eV": 2.61, "work_of_separation_J_per_m2": 0.3, "shortest_distance_across_A": 3.29, "interface_dipole_eV": 0.86}, "standard_errors": {}, "definitions": {"electron_barrier_eV": "The substrate's conduction edge less the Fermi level.", "hole_barrier_eV": "The Fermi level less the substrate's valence edge.", "work_of_separation_J_per_m2": "The energy to part the interface into two relaxed slabs, with the film still strained.", "shortest_distance_across_A": "The shortest distance between an atom of the substrate and one of the film.", "interface_dipole_eV": "How far joining raises the film's levels against the substrate's, from where a common vacuum level puts them."}, "search": ["the learned potential PET-MAD, with D3's dispersion, relaxed 32 placings, and has a work of separation of 0.33 J/m² for this one", "RbCl ends, before relaxing and in one cell of its face, in RbCl, RbCl at 3.3 Å", "IrSi ends, before relaxing and in one cell of its face, in Si, Ir₂Si at 0.7 Å, Ir₂Si at 2.5 Å"], "other_endings": [], "bonding": "shortest distance across 3.29 Å (Ir–Cl, the film's atom first); contacts within 1.17 times their covalent radii and 0.7 Å of both atoms' shortest: Si–Rb 5.6 per nm² at 3.57–3.82 Å, Ir–Rb 3.7 per nm² at 3.68–4.04 Å", "structure": {"cell_A": [[4.634, 4.634, 0.0], [-13.902, 9.268, 0.0], [0.0, 0.0, 44.8]], "symbols": "Rb Cl Rb Cl Rb Cl Rb Cl Rb Cl Rb Cl Rb Cl Rb Cl Rb Cl Rb Cl Rb Cl Rb Cl Rb Cl Rb Cl Rb Cl Rb Cl Rb Cl Rb Cl Rb Cl Rb Cl Rb Cl Rb Cl Rb Cl Rb Cl Rb Cl Rb Cl Rb Cl Rb Cl Rb Cl Rb Cl Si Si Ir Ir Ir Ir Si Si Si Si Ir Ir Ir Ir Si Si Si Si Ir Ir Ir Ir Si Si Si Si Ir Ir Ir Ir Si Si Si Si Ir Ir Ir Ir Si Si Si Si Ir Ir Ir Ir Si Si Si Si Ir Ir Ir Ir Si Si Si Si Ir Ir Ir Ir Si Si Si Si Ir Ir Ir Ir Si Si Si Si Ir Ir Ir Ir Si Si Si Si Ir Ir Ir Ir Si Si Si Si Ir Ir Ir Ir Si Si", "substrate_atoms": 60, "positions_from_the_learned_potential_A": [[-6.95, 11.59, 7.06], [-9.27, 9.27, 7.05], [-9.26, 9.28, 10.31], [-6.95, 11.59, 10.3], [-6.95, 11.58, 13.6], [-9.27, 9.27, 13.6], [-9.27, 9.27, 16.88], [-6.95, 11.58, 16.88], [-6.98, 11.59, 20.18], [-9.27, 9.26, 20.09], [-9.22, 9.25, 23.32], [-6.94, 11.63, 23.39], [-2.32, 6.95, 7.06], [-4.64, 4.64, 7.05], [-4.63, 4.64, 10.31], [-2.31, 6.96, 10.3], [-2.32, 6.95, 13.6], [-4.63, 4.63, 13.6], [-4.63, 4.63, 16.88], [-2.32, 6.95, 16.88], [-2.32, 6.96, 20.16], [-4.63, 4.63, 20.13], [-4.66, 4.67, 23.43], [-2.26, 6.93, 23.37], [-6.95, 6.95, 7.06], [-4.64, 9.27, 7.05], [-4.63, 9.28, 10.31], [-6.95, 6.96, 10.3], [-6.95, 6.95, 13.6], [-4.63, 9.27, 13.6], [-4.63, 9.27, 16.88], [-6.95, 6.95, 16.88], [-6.95, 6.94, 20.15], [-4.64, 9.27, 20.16], [-4.61, 9.25, 23.54], [-6.94, 6.96, 23.32], [2.31, 2.32, 7.06], [-0.0, 0.0, 7.05], [-13.89, 9.28, 10.31], [2.32, 2.32, 10.3], [2.32, 2.32, 13.6], [0.0, 0.0, 13.6], [0.0, 0.0, 16.88], [2.32, 2.32, 16.88], [2.31, 2.31, 20.18], [4.62, 4.63, 20.17], [4.6, 4.61, 23.65], [-11.58, 11.55, 23.35], [-2.32, 2.32, 7.06], [-0.0, 4.64, 7.05], [0.01, 4.64, 10.31], [-2.31, 2.32, 10.3], [-2.32, 2.32, 13.6], [-0.0, 4.63, 13.6], [-0.0, 4.63, 16.88], [-2.32, 2.32, 16.88], [-2.31, 2.31, 20.24], [-0.01, 4.64, 20.15], [0.04, 4.6, 23.48], [-2.33, 2.33, 23.5], [-9.38, 9.04, 37.75], [2.0, 2.31, 37.3], [-11.78, 9.14, 37.12], [-7.77, 7.45, 36.98], [-2.96, 9.59, 35.44], [-9.4, 9.08, 35.37], [-9.3, 6.67, 35.29], [-11.78, 9.14, 34.68], [1.94, 2.38, 33.72], [-8.64, 8.32, 33.19], [-8.59, 5.95, 32.99], [-10.34, 10.02, 32.96], [-10.13, 7.49, 31.3], [2.01, 2.3, 31.25], [-11.83, 9.2, 31.07], [-8.51, 5.87, 30.53], [-8.7, 8.38, 29.58], [-11.18, 10.85, 28.94], [-11.08, 8.44, 28.89], [-7.09, 6.78, 28.81], [-12.74, 10.04, 27.27], [-8.7, 8.4, 27.12], [-8.58, 5.96, 26.97], [-11.11, 8.43, 26.52], [-3.59, 3.25, 37.75], [-6.11, 5.79, 37.3], [-1.35, 7.98, 37.12], [-1.98, 1.66, 36.98], [2.83, 3.8, 35.44], [-3.61, 3.28, 35.37], [1.12, 5.51, 35.29], [-1.35, 7.99, 34.68], [-6.17, 5.85, 33.72], [-2.84, 2.53, 33.19], [1.84, 4.8, 32.99], [-4.55, 4.23, 32.96], [0.3, 6.34, 31.3], [-6.1, 5.78, 31.25], [-1.41, 8.05, 31.07], [1.91, 4.72, 30.54], [-2.91, 2.59, 29.54], [-5.38, 5.07, 28.96], [-0.67, 7.29, 28.89], [-1.31, 0.97, 28.81], [-2.3, 8.91, 27.28], [-2.97, 2.54, 27.09], [1.88, 4.76, 26.92], [-0.73, 7.29, 26.5], [-7.06, 11.36, 37.75], [4.31, 4.63, 37.3], [-9.46, 11.45, 37.12], [-5.46, 9.77, 36.98], [-5.28, 7.28, 35.44], [-7.08, 11.39, 35.37], [-6.99, 8.98, 35.29], [-9.46, 11.46, 34.68], [4.25, 4.69, 33.72], [-6.32, 10.64, 33.19], [-6.27, 8.27, 32.99], [-8.02, 12.34, 32.96], [-7.81, 9.81, 31.31], [4.33, 4.62, 31.25], [-9.53, 11.52, 31.08], [-6.2, 8.19, 30.54], [-6.37, 10.69, 29.58], [-8.86, 13.18, 28.99], [-8.76, 10.76, 28.9], [-4.78, 9.08, 28.82], [-10.35, 12.41, 27.27], [-6.38, 10.66, 27.14], [-6.26, 8.23, 26.93], [-8.75, 10.8, 26.53], [-1.27, 5.57, 37.75], [-3.8, 8.11, 37.3], [-3.67, 5.66, 37.12], [0.34, 3.97, 36.98], [0.51, 1.48, 35.44], [-1.29, 5.6, 35.37], [-1.19, 3.19, 35.29], [-3.67, 5.67, 34.68], [-3.86, 8.17, 33.72], [-0.53, 4.84, 33.19], [-0.48, 2.48, 32.99], [-2.23, 6.55, 32.96], [-2.02, 4.0, 31.3], [-3.78, 8.09, 31.25], [-3.73, 5.72, 31.07], [-0.4, 2.4, 30.53], [-0.58, 4.9, 29.58], [-3.07, 7.37, 28.98], [-2.95, 4.96, 28.88], [1.04, 3.3, 28.8], [-4.58, 6.59, 27.27], [-0.53, 4.93, 27.12], [-0.49, 2.48, 26.99], [-2.93, 5.0, 26.52]], "relaxed_positions_A": [[-6.95, 11.59, 7.06], [-9.27, 9.27, 7.05], [-9.26, 9.28, 10.31], [-6.95, 11.59, 10.3], [-6.95, 11.58, 13.6], [-9.27, 9.27, 13.6], [-9.27, 9.27, 16.88], [-6.95, 11.58, 16.88], [-6.96, 11.6, 20.15], [-9.27, 9.26, 20.07], [-9.28, 9.26, 23.25], [-6.95, 11.59, 23.4], [-2.32, 6.95, 7.06], [-4.64, 4.64, 7.05], [-4.63, 4.64, 10.31], [-2.31, 6.96, 10.3], [-2.32, 6.95, 13.6], [-4.63, 4.63, 13.6], [-4.63, 4.63, 16.88], [-2.32, 6.95, 16.88], [-2.32, 6.96, 20.14], [-4.62, 4.63, 20.15], [-4.74, 4.73, 23.38], [-2.24, 6.91, 23.37], [-6.95, 6.95, 7.06], [-4.64, 9.27, 7.05], [-4.63, 9.28, 10.31], [-6.95, 6.96, 10.3], [-6.95, 6.95, 13.6], [-4.63, 9.27, 13.6], [-4.63, 9.27, 16.88], [-6.95, 6.95, 16.88], [-6.95, 6.95, 20.15], [-4.63, 9.27, 20.2], [-4.58, 9.23, 23.53], [-6.99, 7.0, 23.41], [2.31, 2.32, 7.06], [-0.0, 0.0, 7.05], [-13.89, 9.28, 10.31], [2.32, 2.32, 10.3], [2.32, 2.32, 13.6], [0.0, 0.0, 13.6], [0.0, 0.0, 16.88], [2.32, 2.32, 16.88], [2.3, 2.31, 20.16], [4.6, 4.64, 20.23], [4.59, 4.6, 23.63], [-11.62, 11.54, 23.38], [-2.32, 2.32, 7.06], [-0.0, 4.64, 7.05], [0.01, 4.64, 10.31], [-2.31, 2.32, 10.3], [-2.32, 2.32, 13.6], [0.0, 4.63, 13.6], [0.0, 4.63, 16.88], [-2.32, 2.32, 16.88], [-2.33, 2.3, 20.25], [-0.02, 4.62, 20.17], [-0.01, 4.55, 23.44], [-2.43, 2.32, 23.77], [-9.32, 9.0, 37.71], [2.05, 2.27, 37.27], [-11.72, 9.1, 37.09], [-7.72, 7.41, 36.95], [-2.9, 9.55, 35.4], [-9.34, 9.03, 35.34], [-9.25, 6.62, 35.26], [-11.72, 9.1, 34.65], [1.99, 2.33, 33.69], [-8.58, 8.28, 33.16], [-8.53, 5.91, 32.96], [-10.28, 9.98, 32.92], [-10.07, 7.47, 31.26], [2.03, 2.28, 31.2], [-11.79, 9.17, 31.04], [-8.47, 5.85, 30.47], [-8.68, 8.39, 29.5], [-11.15, 10.85, 28.92], [-11.05, 8.4, 28.84], [-7.02, 6.84, 28.73], [-12.72, 10.05, 27.26], [-8.68, 8.47, 27.04], [-8.61, 6.0, 27.02], [-11.12, 8.44, 26.47], [-3.53, 3.21, 37.71], [-6.06, 5.75, 37.27], [-1.3, 7.94, 37.09], [-1.92, 1.62, 36.95], [2.89, 3.76, 35.4], [-3.55, 3.24, 35.34], [1.18, 5.47, 35.26], [-1.3, 7.94, 34.65], [-6.12, 5.81, 33.69], [-2.79, 2.48, 33.16], [1.89, 4.75, 32.96], [-4.49, 4.19, 32.92], [0.35, 6.33, 31.27], [-6.06, 5.78, 31.2], [-1.38, 8.03, 31.04], [1.94, 4.7, 30.52], [-2.91, 2.6, 29.48], [-5.35, 5.07, 28.91], [-0.65, 7.26, 28.85], [-1.31, 1.0, 28.76], [-2.31, 8.93, 27.29], [-2.94, 2.61, 27.01], [1.84, 4.8, 26.91], [-0.76, 7.31, 26.47], [-7.01, 11.32, 37.71], [4.37, 4.59, 37.27], [-9.41, 11.41, 37.09], [-5.4, 9.73, 36.95], [-5.22, 7.23, 35.4], [-7.02, 11.35, 35.34], [-6.93, 8.94, 35.26], [-9.41, 11.42, 34.65], [4.31, 4.65, 33.69], [-6.26, 10.59, 33.16], [-6.22, 8.23, 32.96], [-7.97, 12.3, 32.92], [-7.79, 9.79, 31.29], [4.37, 4.62, 31.2], [-9.49, 11.5, 31.04], [-6.18, 8.19, 30.55], [-6.36, 10.68, 29.54], [-8.85, 13.19, 28.95], [-8.73, 10.78, 28.86], [-4.83, 9.04, 28.78], [-10.36, 12.43, 27.26], [-6.42, 10.67, 27.06], [-6.24, 8.24, 26.83], [-8.78, 10.87, 26.47], [-1.21, 5.53, 37.71], [-3.74, 8.07, 37.27], [-3.61, 5.62, 37.09], [0.39, 3.93, 36.95], [0.57, 1.44, 35.4], [-1.23, 5.56, 35.34], [-1.14, 3.15, 35.26], [-3.61, 5.63, 34.65], [-3.8, 8.13, 33.69], [-0.47, 4.8, 33.16], [-0.42, 2.44, 32.96], [-2.17, 6.5, 32.92], [-2.0, 3.98, 31.27], [-3.76, 8.07, 31.21], [-3.68, 5.69, 31.03], [-0.37, 2.39, 30.5], [-0.55, 4.89, 29.54], [-3.07, 7.38, 28.95], [-2.91, 4.97, 28.83], [1.05, 3.3, 28.74], [-4.56, 6.61, 27.22], [-0.57, 4.93, 27.05], [-0.47, 2.5, 26.94], [-2.94, 5.07, 26.45]], "largest_force_eV_per_A": 0.062}, "run_times": ["structure search with the learned potential PET-MAD and D3 (156 atoms): 317 s on 16 vCPUs (AMD EPYC).", "r²SCAN+rVV10 potentials and edges of a bulk crystal in our DFT code (2 atoms): 4 s on 16 vCPUs (AMD EPYC).", "HSE06 band edges of a bulk crystal in our DFT code (2 atoms): 5 s on 16 vCPUs (AMD EPYC).", "r²SCAN+rVV10 relaxation of a slab in our DFT code, 3 runs (60 to 156 atoms): 37 to 1,007 s each on 16 vCPUs (AMD EPYC, Intel Xeon).", "r²SCAN+rVV10 single point of a slab in our DFT code, 3 runs (60 to 156 atoms): 59 to 247 s each on 16 vCPUs (AMD EPYC, Intel Xeon)."]}